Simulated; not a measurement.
{"formula": "FrBa2Nb3O10", "space_group": "P4/mmm", "property": "orbital make-up of the electronic states", "method": {"name": "r²SCAN, with Löwdin's projections of the states", "program": "our DFT code", "known_error": "In our tests on 61 crystals, our DFT code and VASP agreed within 0.05 eV on a centre and 1 point on a share nine times in ten, but another choice of orbitals often changes a share by 10 to 60% of itself, and typically moves a centre by 0.1 eV, or by 0.3 for an early metal's d and 0.7 for a metal's p."}, "notes": ["Our DFT code projects the states on free atoms' orbitals, made orthogonal by Löwdin's method, and our own script averages over energy, so counts and shares are approximate.", "A shell's centre is the mean energy of the middle 80% of its filled states, over all its element's atoms, and its marks are the means around their 10% and 90% points. Its count includes its share of the bonds, so a formally empty shell has one too.", "What a shell has below the lowest energy that is counted, as in the 2s bands of N, O and F, is left out, so its count can be short.", "Energies are from the valence-band top, and states are counted down to −12 eV, or −17 for Ba 5p. A shell may have gaps between its marks, so its centre is a mean and needn't be a level. Weight in a distant band can pull a mark far out, and the centre too.", "The shares of the highest filled and the lowest empty state are means over any states that are degenerate with them. Those within 0.3 eV can differ, since a flatter band nearby can outweigh that state.", "The rest of the states lies in shells that aren't named, such as most elements' outer s, or in no orbital, as between the atoms. Most metals' empty p shells aren't projected on, so their neighbours' counts and shares take in part of that weight.", "The empty d shell of Ba is projected on for the shares, and not for the counts.", "The d shell of Ba is wide enough to take in part of the neighbours' states, so its weight in the filled states can be too high.", "These states are calculated without spin–orbit coupling, which would split Ba 5p.", "The remaining notes are on the crystal's structure and ground state.", "Nearly all the compounds of Fr from which the hull is built are copies of like elements' compounds, so a missing competing phase is likelier than usual.", "The gap in r²SCAN is typically 20 to 30% too narrow, by our tests."], "structure": {"cell": {"a": 3.982, "c": 15.875}, "sites": [["Fr", "1a", 0, 0, 0], ["Ba", "2g", 0, 0, 0.3578], ["Nb", "1d", 0.5, 0.5, 0.5], ["Nb", "2h", 0.5, 0.5, 0.2126], ["O", "2e", 0, 0.5, 0.5], ["O", "2h", 0.5, 0.5, 0.1022], ["O", "2h", 0.5, 0.5, 0.3763], ["O", "4i", 0, 0.5, 0.237]], "relaxed_in": "r²SCAN", "starting_structure": "a guess, made by putting other elements into another crystal's structure, with its cell estimated from like compounds, by learned potentials and a fit to DFT's volumes"}, "values": {"filled_shells": {"Ba 5p": {"electrons_per_atom": 5.9, "centre_eV": -10.16, "lower_mark_eV": -10.4, "upper_mark_eV": -8.4}, "Nb 4d": {"electrons_per_atom": 2.6, "centre_eV": -3.41, "lower_mark_eV": -4.9, "upper_mark_eV": -2.0}, "O 2p": {"electrons_per_atom": 5.0, "centre_eV": -2.07, "lower_mark_eV": -4.2, "upper_mark_eV": -0.6}}, "shares_within_0.3_eV_of_the_valence_band_top_percent": {"O 2p": 97, "Ba 5d": 1, "the rest": 2}, "shares_within_0.3_eV_of_the_conduction_band_bottom_percent": {"Nb 4d": 94, "O 2p": 4, "Ba 5d": 2, "the rest": 1}, "shares_of_the_highest_filled_state_percent": {"O 2p": 98, "Ba 5d": 1, "the rest": 1}, "shares_of_the_lowest_empty_state_percent": {"Nb 4d": 98, "Ba 5d": 2}}, "ground_state": {"method": "r²SCAN", "program": "our DFT code", "energy_above_hull_meV_per_atom": 0, "magnetic_order": "none"}, "notes_on_the_results": {"notes": ["The highest energy at which Ba 5p holds most of the states is −9.84 eV, and the next band begins 3.65 eV above that."]}, "run_times": {"this_property": ["Our DFT code, r²SCAN single point with density of states, 2 runs (16 atoms, 147 k-points, 784-point k-mesh for the density of states): 26 to 27 s each on 16 vCPUs (Intel Xeon).", "Of these, the runs added for the analysis of the shells (methods run: r²SCAN) used 7.2 vCPU-minutes.", "Of these, the runs added for the analysis of the band edges (methods run: r²SCAN) used 6.9 vCPU-minutes.", "A calculation may also rest on runs that weren't added for it."]}}